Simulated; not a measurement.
{"formula": "Cs3Ta2Ni3S8", "space_group": "C2", "property": "Bader charges", "method": {"name": "r²SCAN+rVV10, with Bader's analysis of the density", "program": "our DFT code", "known_error": "In our tests on over 100 crystals, our DFT code's and VASP's mean charges of an element differed by 0.01 e in the median, and by about 0.3 e at most, in perchlorates, where our DFT code's match a calculation with all the electrons."}, "notes": ["Sites are numbered by element in the order of the structure's list, and are given only where an element's atoms differ by 0.05 e or more.", "A Bader charge is not an oxidation state: in a salt it's usually smaller, and in an alloy it also counts how the atoms share the space.", "Our own script averages the atoms' charges, and gives any maximum of the density on a bond between two like atoms of a non-metal or metalloid to those atoms.", "The values leave out spin–orbit coupling.", "The remaining notes are on the crystal's structure and ground state.", "r²SCAN's large moments can open a gap in a chalcogenide or pnictide of Fe, Co or Ni that is really a metal, as FeSe is, though a real gap may also be over twice as wide.", "r²SCAN+rVV10 can choose the wrong magnetic order, or give one to a crystal that really has none."], "caution": "The crystal's structure or ground state is in some doubt; see the notes after the results.", "structure": {"cell": {"a": 19.89, "b": 5.531, "c": 7.766, "beta": 99.01}, "sites": [["Cs", "2a", 0, 0, 0], ["Cs", "4c", 0.169, 0.5162, 0.1966], ["Ni", "2b", 0, 0.2795, 0.5], ["Ni", "4c", 0.1243, 0.7676, 0.6695], ["Ta", "4c", 0.1294, 0.2686, 0.6844], ["S", "4c", 0.04, 0.5111, 0.7359], ["S", "4c", 0.0867, 0.0307, 0.4485], ["S", "4c", 0.1635, 0.0049, 0.907], ["S", "4c", 0.2141, 0.527, 0.6423]], "relaxed_in": "r²SCAN+rVV10", "starting_structure": "a guess, made by putting other elements into another crystal's structure, and relaxing or resizing it with learned potentials"}, "values": {"mean_charges_e": {"Cs": 0.82, "Ni": 0.49, "Ta": 1.9, "S": -0.97}, "charges_of_unlike_sites_e": {"Ni1": 0.45, "Ni2": 0.51, "S1": -0.97, "S2": -0.93, "S3": -1.02, "S4": -0.96}, "mean_basin_volumes_Å3": {"Cs": 36.9, "Ni": 13.4, "Ta": 14.2, "S": 30.3}}, "ground_state": {"method": "r²SCAN+rVV10", "program": "our DFT code", "energy_above_hull_meV_per_atom": 36, "magnetic_order": "ferromagnetic", "kind_of_order_is_decided_in_this_method": false}, "notes_on_the_results": {"notes": ["The remaining notes are on the crystal's structure and ground state.", "The crystal's relaxation moved far from the starting structure.", "The magnetic order is undecided, since an order that lay near or below parallel spins in rougher runs has no final run on this structure.", "A distortion to a lower symmetry strains the crystal by up to 0.5% and shifts atoms by up to 0.03 Å, which is averaged out in the structure that is given."]}, "run_times": {"this_property": ["Our DFT code, r²SCAN+rVV10 single point with Bader charges (64 atoms, 64 k-points, spin-polarised): 38 min on 32 vCPUs (Intel Xeon)."]}}